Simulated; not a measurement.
{"property": "wetting of a surface by a metal: the energies of its first pseudomorphic layers", "metal": "W", "substrate": "Al(111)", "series": ["Whole layers on Al(111), by the metal", "Whole layers of W, by the substrate"], "slab": "The slab was cut from the bulk crystal, and its lowest 2 atoms are held. Its cell has 8 atoms.", "method": "Plane-wave PAW DFT, with a dipole correction, a 17×17 k-mesh and 0.15 eV of Gaussian smearing, from which the energies are extrapolated to none. r²SCAN+rVV10 (cutoff 450 eV) chose the structures. PBEsol (420 eV), rev-vdW-DF2 (420 eV) and RPBE (420 eV) relaxed those again wherever they give a value, with no wider search. Each of these has its own lattice constant. In the DFT code each final energy had a search for lower electronic states with collinear spins, which doesn't try every magnetic order. There is no spin–orbit, zero-point or thermal term, and no vibrations were calculated. The free atom is in each method's lowest state, which needn't be the real atom's.", "search": "Each layer has one atom in the face's smallest cell. It was relaxed from each deep hollow of the best stack so far. Each method then relaxed the best again from a shifted start with no symmetry, while the other places may be saddles. The buried layer began as the first, with its atom and the substrate's top one swapped. The face's smallest cell allows nothing with a longer period, such as a slightly denser or looser layer, a dislocation, a ripple, or an alloy or antiferromagnetic order within a layer, any of which could lie lower. The clean face is unreconstructed too, which favours wetting where the real one reconstructs.", "definitions": "A layer's energy is the best stack's with it less the best without it, for each atom, over the unstrained bulk metal. If the first is negative, a whole layer is lower than large islands on this bare surface, so the metal wets it in equilibrium. If it's positive, this pseudomorphic layer alone doesn't wet.", "known_errors": "This method missed our own mark against measurements. In r²SCAN+rVV10 the first layer's sign gave the observed growth in 29 of 35 pairs, and wrongly said 'wets' in 1 and 'does not wet' in 5, while guessing that metals alone are wetted gets 29. Most of the latter misses are cobalt's. Real growth needn't be in equilibrium, and no nitride or carbide was among those pairs. On twelve of their own faces, metals' layers, which should be zero, were within 0.04 eV of it (about 1% of their cohesive energies). The smallest cell can hold a layer that isn't stable. Growing a stack layer by layer can miss a lower one. ", "layers'_energies_over_the_bulk_metal_eV": {"layer 1": {"r²SCAN+rVV10": 1.29, "PBEsol": 1.22, "rev-vdW-DF2": 1.22, "RPBE": 1.13}, "layer 2": {"r²SCAN+rVV10": 0.24, "PBEsol": 0.19, "rev-vdW-DF2": 0.18, "RPBE": 0.16}, "layer 3": {"r²SCAN+rVV10": 0.45, "PBEsol": 0.41, "rev-vdW-DF2": 0.4, "RPBE": 0.4}}, "agreement_on_the_sign": {"layer 1": "all 4 methods agree", "layer 2": "all 4 methods agree", "layer 3": "all 4 methods agree"}, "first_layer's_change_of_the_surface_energy_J_per_m2": {"r²SCAN+rVV10": 3.01, "PBEsol": 2.81, "rev-vdW-DF2": 2.77, "RPBE": 2.53}, "first_layer's_binding_against_free_atoms_eV": {"r²SCAN+rVV10": 7.06, "PBEsol": 7.92, "rev-vdW-DF2": 7.51, "RPBE": 6.53}, "first_layer_buried_under_the_substrate's_top_layer_over_lying_on_it_eV": {"r²SCAN+rVV10": -1.11, "PBEsol": -1.07, "rev-vdW-DF2": -1.05, "RPBE": -0.98}, "free_atom's_unpaired_electrons": {"r²SCAN+rVV10": 6.0, "PBEsol": 6.0, "rev-vdW-DF2": 6.0, "RPBE": 6.0}, "bulk_metal_cohesive_energy_eV": {"r²SCAN+rVV10": 8.35, "PBEsol": 9.14, "rev-vdW-DF2": 8.73, "RPBE": 7.65}, "in_r²SCAN+rVV10": {"surface_cell_ang": [[2.821, 0.0], [1.41, 2.443]], "bulk_metal": "bcc, with a = 3.162 Å", "principal_strains_of_the_layers_percent": {"against its own bcc (110)": [9.3, -10.8], "against fcc (111) at the same volume per atom": [0.2, 0.2]}, "clean_slab": {"work_function_eV": 4.18}, "with 1 layer": {"neighbours_beneath_from_the_first_layer_up": ["3 Al at 2.71 Å, and straight above Al at a depth of 6.77 Å"], "top_layer's_other_places_over_this_one_eV": {"3 Al at 2.71 Å, and straight above Al at a depth of 4.48 Å": 0.1}, "Hirshfeld_moments_from_the_first_layer_up_muB": [0.0], "top_layer's_d_band_centre_within_-10_to_8_eV_of_the_Fermi_level_eV": 0.16, "work_function_eV": 5.79, "atoms_ang": ["Al 1.410 0.814 2.000", "Al 2.821 1.629 4.303", "Al 0.000 0.000 6.609", "Al 1.410 0.815 8.920", "Al 2.821 1.629 11.228", "Al 0.000 0.000 13.547", "Al 1.410 0.815 15.845", "Al 2.821 1.629 18.150", "W 4.232 2.443 20.321"]}, "with 2 layers": {"neighbours_beneath_from_the_first_layer_up": ["2 Al at 2.77 Å and 1 Al at 2.78 Å, and straight above Al at a depth of 6.84 Å", "1 W at 2.54 Å and 1 W at 2.78 Å"], "top_layer's_other_places_over_this_one_eV": {"3 W at 2.88 Å, and straight above Al at a depth of 6.92 Å": 0.26}, "Hirshfeld_moments_from_the_first_layer_up_muB": [0.0, 0.0], "top_layer's_d_band_centre_within_-10_to_8_eV_of_the_Fermi_level_eV": 0.2, "work_function_eV": 5.14, "atoms_ang": ["Al 1.410 0.814 2.000", "Al 2.821 1.629 4.303", "Al -0.002 0.001 6.603", "Al 1.410 0.816 8.914", "Al 2.822 1.630 11.215", "Al 0.005 -0.002 13.530", "Al 1.416 0.814 15.816", "Al 2.837 1.616 18.130", "W 4.246 2.418 20.373", "W 7.648 3.447 22.617"]}, "with 3 layers": {"neighbours_beneath_from_the_first_layer_up": ["1 Al at 2.75 Å, 1 Al at 2.76 Å and 1 Al at 2.78 Å, and straight above Al at a depth of 6.84 Å", "1 W at 2.65 Å and 1 W at 2.77 Å", "1 W at 2.57 Å and 1 W at 2.72 Å"], "top_layer's_other_places_over_this_one_eV": {"2 W at 2.65 Å": 0.13, "1 W at 2.58 Å and 2 W at 2.97 Å": 0.17}, "Hirshfeld_moments_from_the_first_layer_up_muB": [0.0, 0.0, 0.0], "top_layer's_d_band_centre_within_-10_to_8_eV_of_the_Fermi_level_eV": 0.08, "work_function_eV": 4.99, "atoms_ang": ["Al 1.410 0.814 2.000", "Al 2.821 1.629 4.303", "Al -0.006 0.003 6.605", "Al 1.405 0.816 8.920", "Al 2.813 1.632 11.220", "Al -0.004 -0.002 13.537", "Al 1.407 0.816 15.826", "Al 2.836 1.619 18.145", "W 4.219 2.441 20.378", "W 7.675 3.574 22.689", "W 8.305 4.674 24.924"]}, "with the buried layer": {"top_atoms_ang": ["Al 0.000 -0.001 13.460", "Al 1.410 0.812 15.750", "W 2.821 1.626 17.950", "Al 4.232 2.441 20.215"]}}, "run_times": ["r²SCAN+rVV10 relaxation of a bulk metal in the DFT code, 2 runs (1 atoms): 7 to 9 s each on 8 vCPUs (AMD EPYC).", "r²SCAN+rVV10 relaxation of a clean slab (8 atoms): 24 s on 16 vCPUs (AMD EPYC).", "r²SCAN+rVV10 relaxation of whole layers, with the search for lower states, in the DFT code, 11 runs (9 to 11 atoms): 49 to 234 s each on 8 vCPUs (AMD EPYC).", "r²SCAN+rVV10 relaxation of whole layers from a shifted start, with no symmetry, in the DFT code, 4 runs (9 to 11 atoms): 23 to 70 s each on 8 vCPUs (AMD EPYC).", "PBEsol relaxation of a bulk metal in the DFT code, 2 runs (1 atoms): 5 to 8 s each on 8 vCPUs (AMD EPYC).", "PBEsol relaxation of a clean slab (8 atoms): 3 s on 16 vCPUs (AMD EPYC).", "PBEsol relaxation of whole layers, with the search for lower states, in the DFT code, 4 runs (9 to 11 atoms): 33 to 62 s each on 8 vCPUs (AMD EPYC).", "PBEsol relaxation of whole layers from a shifted start, with no symmetry, in the DFT code, 4 runs (9 to 11 atoms): 18 to 59 s each on 8 vCPUs (AMD EPYC).", "rev-vdW-DF2 relaxation of a bulk metal in the DFT code, 2 runs (1 atoms): 6 to 12 s each on 8 vCPUs (AMD EPYC).", "rev-vdW-DF2 relaxation of a clean slab (8 atoms): 5 s on 16 vCPUs (AMD EPYC).", "rev-vdW-DF2 relaxation of whole layers, with the search for lower states, in the DFT code, 4 runs (9 to 11 atoms): 27 to 91 s each on 8 vCPUs (AMD EPYC).", "rev-vdW-DF2 relaxation of whole layers from a shifted start, with no symmetry, in the DFT code, 4 runs (9 to 11 atoms): 17 to 50 s each on 8 vCPUs (AMD EPYC).", "RPBE relaxation of a bulk metal in the DFT code, 2 runs (1 atoms): 6 to 7 s each on 8 vCPUs (AMD EPYC).", "RPBE relaxation of a clean slab (8 atoms): 4 s on 16 vCPUs (AMD EPYC).", "RPBE relaxation of whole layers, with the search for lower states, in the DFT code, 4 runs (9 to 11 atoms): 27 to 64 s each on 8 vCPUs (AMD EPYC).", "RPBE relaxation of whole layers from a shifted start, with no symmetry, in the DFT code, 4 runs (9 to 11 atoms): 22 to 38 s each on 8 vCPUs (AMD EPYC).", "r²SCAN+rVV10 single point of a clean slab, with the search for lower states, in the DFT code (8 atoms): 26 s on 16 vCPUs (AMD EPYC).", "r²SCAN+rVV10 states of a free atom in the DFT code (1 atoms): 31 s on 8 vCPUs (AMD EPYC).", "PBEsol single point of a clean slab, with the search for lower states, in the DFT code (8 atoms): 18 s on 16 vCPUs (AMD EPYC).", "PBEsol states of a free atom in the DFT code (1 atoms): 13 s on 8 vCPUs (AMD EPYC).", "rev-vdW-DF2 single point of a clean slab, with the search for lower states, in the DFT code (8 atoms): 20 s on 16 vCPUs (AMD EPYC).", "rev-vdW-DF2 states of a free atom in the DFT code (1 atoms): 30 s on 8 vCPUs (AMD EPYC).", "RPBE single point of a clean slab, with the search for lower states, in the DFT code (8 atoms): 19 s on 16 vCPUs (AMD EPYC).", "RPBE states of a free atom in the DFT code (1 atoms): 13 s on 8 vCPUs (AMD EPYC)."]}